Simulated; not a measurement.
{"material": "R-3m CdCN₂(11-20) on P-3m1 MgCl₂(0001)", "family": "junctions of semiconductors and insulators", "design": {"substrate": "MgCl2", "film": "CdCN2", "fit": 1}, "method": "One abrupt interface between two stoichiometric slabs in vacuum, at 0 K, with the film strained to the substrate. Indices are on the axes of each space group's standard setting. Each crystal was relaxed beforehand in r²SCAN+rVV10 in VASP. The learned potential PET-MAD ranked its faces and endings, and with D3 chose the arrangement, and but for magnetic metals and some other magnets set the film's thinning and inner displacements and each slab's far face, which DFT holds as they are. r²SCAN+rVV10 in our DFT code (PAW, 480 eV, dipole correction) relaxed up to 6 Å on each side of the interface, and the same atoms of each slab alone, for up to three pairs of endings. The values are those of the pair with the highest work of separation less the cost of its two cuts, which is the potential's less what the bare slabs gain in DFT. Band edges are those of the unstrained bulk crystals in HSE06, plus any spin–orbit shift from r²SCAN in VASP, lined up by the atoms' potentials in each slab's middle, and followed to the interface along any field there.", "check_against_measurements": {"summary": "The valence offsets were compared with published measurements on 103 pairs, whatever face was measured, and the conduction offsets on 40, many of them derived from measured gaps. They were 0.91 and 0.93 eV off (root mean square). Half of the valence offsets were within 0.38 eV, but 19 missed by over 1 eV, and the worst by 3.9 eV. Sorted afterwards, those with a face that is said to be made neutral by a partly filled plane, or with a warning of a field, did no better than predicting no change, and those with a gap of over 6 eV were about 1.2 eV off. The work and the dipole are unchecked. About a fifth of the library was added after this comparison: most of its magnets, ordered alloys and semimetals, every crystal of over 24 atoms, and those with Pr, Nd or a noble gas.", "properties": {"valence offset": {"bar": "missed, with a mean error in a change of 0.92 eV, against a bar of 0.35 and 1.76 for predicting no change", "least_change_taken_as_resolved": "0.95 eV"}, "conduction offset": {"bar": "missed, with a mean error in a change of 0.70 eV, against a bar of 0.35 and 1.42 for predicting no change", "least_change_taken_as_resolved": "0.95 eV"}}}, "known_limit": "Our DFT code often warns that a k-mesh, which is shifted off Γ, lacks the crystal's symmetry. For 107 bulk crystals with that warning, the HSE06 gaps were within 0.1 eV of VASP's. Its effect on the slabs is untested.", "warnings": ["Nothing tests how far the two crystals would react in time, or whether this interface could be grown. Other faces, endings or oxygen contents can give very different values."], "substrate": {"formula": "MgCl2", "space_group": "P-3m1", "lattice_lengths_A": [3.615, 3.615, 5.845], "face": "(0001)", "cells_in_the_ending": 1, "outer_planes_before_relaxing": "Cl, Mg at 1.4 Å, Cl at 2.7 Å", "on_the_relaxed_bare_face": "each element's outermost atom lies at a depth of 0.0 Å for Cl and 1.4 Å for Mg", "hse06_gap_eV": 7.0, "r2scan_rvv10_gap_without_spin_orbit_coupling_eV": 6.38, "spin_orbit_coupling_included": false, "bare_ionisation_energy_eV": 8.91, "bare_electron_affinity_eV": 1.91}, "film": {"formula": "CdCN2", "space_group": "R-3m", "lattice_lengths_A": [3.533, 3.533, 14.586], "face": "(11-20)", "cells_in_the_ending": 1, "outer_planes_before_relaxing": "CdCN₂, CdCN₂ at 1.8 Å", "on_the_relaxed_bare_face": "each element's outermost atom lies at a depth of 0.0 Å for C, 0.0 Å for N and 0.1 Å for Cd", "note": "The lattice lengths are the unstrained crystal's, and the bare levels the strained film's.", "hse06_gap_eV": 3.6, "r2scan_rvv10_gap_without_spin_orbit_coupling_eV": 2.73, "spin_orbit_coupling_included": true, "bare_ionisation_energy_eV": 5.55, "bare_electron_affinity_eV": 1.96}, "fit": "3 cells of CdCN₂(11-20) on 8 of MgCl₂(0001), with [1-100] along [1-100], in 90.5 Å² and 228 atoms; the film is strained by +2.3% and −0.9% in the plane and −0.7% along its normal", "values": {"valence_offset_eV": 3.83, "conduction_offset_eV": 0.43, "work_of_separation_J_per_m2": 0.24, "shortest_distance_across_A": 3.02, "interface_dipole_eV": 0.47, "alignment": "staggered (type II), with the lower conduction edge in MgCl₂ and the higher valence edge in CdCN₂"}, "standard_errors": {}, "definitions": {"valence_offset_eV": "The film's valence edge less the substrate's.", "conduction_offset_eV": "The film's conduction edge less the substrate's.", "work_of_separation_J_per_m2": "The energy to part the interface into two relaxed slabs, with the film still strained.", "shortest_distance_across_A": "The shortest distance between an atom of the substrate and one of the film.", "interface_dipole_eV": "How far joining raises the film's levels against the substrate's, from where a common vacuum level puts them."}, "search": ["the learned potential PET-MAD, with D3's dispersion, relaxed 32 placings, and has a work of separation of 0.30 J/m² for this one", "MgCl₂ ends, before relaxing and in one cell of its face, in Cl, Mg at 1.4 Å, Cl at 2.7 Å", "CdCN₂ ends, before relaxing and in one cell of its face, in CdCN₂, CdCN₂ at 1.8 Å"], "other_endings": [], "bonding": "shortest distance across 3.02 Å (Cd–Cl, the film's atom first); contacts within 1.17 times their covalent radii and 0.7 Å of both atoms' shortest: none", "structure": {"cell_A": [[0.0, 6.261, 0.0], [-14.459, 0.0, 0.0], [0.0, 0.0, 53.76]], "symbols": "Cl Mg Cl Cl Mg Cl Cl Mg Cl Cl Mg Cl Cl Mg Cl Cl Mg Cl Cl Mg Cl Cl Mg Cl Cl Mg Cl Cl Mg Cl Cl Mg Cl Cl Mg Cl Cl Mg Cl Cl Mg Cl Cl Mg Cl Cl Mg Cl Cl Mg Cl Cl Mg Cl Cl Mg Cl Cl Mg Cl Cl Mg Cl Cl Mg Cl Cl Mg Cl Cl Mg Cl Cl Mg Cl Cl Mg Cl Cl Mg Cl Cl Mg Cl Cl Mg Cl Cl Mg Cl Cl Mg Cl Cl Mg Cl Cd C N N Cd C N N Cd C N N Cd C N N Cd C N N Cd C N N Cd C N N Cd C N N Cd C N N Cd C N N Cd C N N Cd C N N Cd C N N Cd C N N Cd C N N Cd C N N Cd C N N Cd C N N Cd C N N Cd C N N Cd C N N Cd C N N Cd C N N Cd C N N Cd C N N Cd C N N Cd C N N Cd C N N Cd C N N Cd C N N Cd C N N Cd C N N Cd C N N", "substrate_atoms": 96, "positions_from_the_learned_potential_A": [[-9.04, 1.04, 6.59], [-10.85, 6.26, 7.97], [-10.85, 2.08, 9.33], [-9.04, 1.04, 12.43], [-10.84, -0.0, 13.79], [-10.84, 2.09, 15.16], [-9.04, 1.04, 18.27], [-10.84, -0.0, 19.64], [-10.84, 2.09, 21.0], [-9.04, 1.04, 24.11], [-10.84, 6.24, 25.43], [-10.84, 2.09, 26.86], [-10.85, 4.17, 6.59], [-12.66, 3.13, 7.97], [-12.66, 5.21, 9.33], [-10.84, 4.17, 12.43], [-12.65, 3.13, 13.79], [-12.65, 5.22, 15.16], [-10.84, 4.17, 18.27], [-12.65, 3.13, 19.64], [-12.65, 5.22, 21.0], [-10.85, 4.15, 24.09], [-12.67, 3.15, 25.46], [-12.66, 5.25, 26.8], [-5.43, 1.04, 6.59], [-7.24, 6.26, 7.97], [-7.23, 2.08, 9.33], [-5.42, 1.04, 12.43], [-7.23, 6.26, 13.79], [-7.23, 2.09, 15.16], [-5.42, 1.04, 18.27], [-7.23, 6.26, 19.64], [-7.23, 2.09, 21.0], [-5.45, 1.01, 24.07], [-7.24, 6.26, 25.48], [-7.22, 2.1, 26.84], [-7.23, 4.17, 6.59], [-9.04, 3.13, 7.97], [-9.04, 5.21, 9.33], [-7.23, 4.17, 12.43], [-9.04, 3.13, 13.79], [-9.04, 5.22, 15.16], [-7.23, 4.17, 18.27], [-9.04, 3.13, 19.64], [-9.04, 5.22, 21.0], [-7.21, 4.18, 24.08], [-9.01, 3.13, 25.42], [-9.04, 5.18, 26.81], [-1.81, 1.04, 6.59], [-3.62, 6.26, 7.97], [-3.62, 2.08, 9.33], [-1.81, 1.04, 12.43], [-3.61, 6.26, 13.79], [-3.61, 2.09, 15.16], [-1.81, 1.04, 18.27], [-3.61, 6.26, 19.64], [-3.61, 2.09, 21.0], [-1.78, 1.04, 24.06], [-3.61, 0.01, 25.38], [-3.62, 2.08, 26.72], [-3.62, 4.17, 6.59], [-5.43, 3.13, 7.97], [-5.43, 5.21, 9.33], [-3.61, 4.17, 12.43], [-5.42, 3.13, 13.79], [-5.42, 5.22, 15.16], [-3.61, 4.17, 18.27], [-5.42, 3.13, 19.64], [-5.42, 5.22, 21.0], [-3.6, 4.18, 24.06], [-5.42, 3.11, 25.39], [-5.4, 5.19, 26.84], [-12.66, 1.04, 6.59], [-0.01, 6.26, 7.97], [-0.0, 2.08, 9.33], [-12.65, 1.04, 12.43], [0.0, 0.0, 13.79], [-0.0, 2.09, 15.16], [-12.65, 1.04, 18.27], [0.0, 0.0, 19.64], [-0.0, 2.09, 21.0], [-12.63, 1.07, 24.09], [-14.45, 0.02, 25.42], [-0.01, 2.09, 26.85], [-0.0, 4.17, 6.59], [-1.81, 3.13, 7.97], [-1.81, 5.21, 9.33], [-0.0, 4.17, 12.43], [-1.81, 3.13, 13.79], [-1.81, 5.22, 15.16], [-0.0, 4.17, 18.27], [-1.81, 3.13, 19.64], [-1.81, 5.22, 21.0], [-0.01, 4.18, 24.09], [-1.81, 3.13, 25.43], [-1.82, 5.25, 26.83], [-10.85, 2.11, 46.95], [-8.43, 0.03, 47.17], [-9.63, 0.3, 47.15], [-7.23, 6.02, 47.17], [-10.85, 5.24, 45.56], [-8.44, 3.15, 45.37], [-9.66, 3.28, 45.34], [-7.23, 3.03, 45.36], [-10.86, 2.11, 43.63], [-8.45, 0.02, 43.69], [-9.68, 0.06, 43.68], [-7.22, 6.25, 43.7], [-10.87, 5.24, 41.93], [-8.46, 3.15, 41.93], [-9.68, 3.19, 41.93], [-7.23, 3.11, 41.94], [-10.87, 2.11, 40.18], [-8.46, 0.02, 40.18], [-9.68, 0.06, 40.18], [-7.23, 6.24, 40.18], [-10.87, 5.24, 38.43], [-8.46, 3.15, 38.43], [-9.68, 3.19, 38.42], [-7.23, 3.11, 38.43], [-10.87, 2.11, 36.67], [-8.46, 0.02, 36.67], [-9.68, 0.06, 36.67], [-7.23, 6.24, 36.68], [-10.87, 5.24, 34.92], [-8.46, 3.15, 34.92], [-9.68, 3.19, 34.92], [-7.23, 3.11, 34.92], [-10.87, 2.11, 33.2], [-8.46, 0.03, 33.18], [-9.69, 0.05, 33.19], [-7.23, 0.0, 33.17], [-10.86, 5.24, 31.33], [-8.45, 3.16, 31.48], [-9.67, 3.24, 31.49], [-7.23, 3.08, 31.47], [-6.03, 4.22, 29.82], [-8.44, 0.03, 29.77], [-9.64, 0.28, 29.81], [-7.24, 6.05, 29.75], [-1.21, 0.03, 46.95], [-13.25, 4.2, 47.17], [-14.45, 4.47, 47.15], [-12.05, 3.93, 47.17], [-1.21, 3.16, 45.56], [-13.26, 1.07, 45.37], [-0.02, 1.19, 45.34], [-12.05, 0.95, 45.36], [-1.22, 0.02, 43.63], [-13.27, 4.2, 43.69], [-0.04, 4.24, 43.68], [-12.04, 4.16, 43.7], [-1.23, 3.15, 41.93], [-13.28, 1.07, 41.93], [-0.04, 1.11, 41.93], [-12.05, 1.03, 41.94], [-1.23, 0.02, 40.18], [-13.28, 4.2, 40.18], [-0.04, 4.24, 40.18], [-12.05, 4.16, 40.18], [-1.23, 3.15, 38.43], [-13.28, 1.07, 38.43], [-0.04, 1.11, 38.42], [-12.05, 1.03, 38.43], [-1.23, 0.02, 36.67], [-13.28, 4.2, 36.67], [-0.04, 4.24, 36.67], [-12.05, 4.16, 36.68], [-1.23, 3.15, 34.92], [-13.28, 1.07, 34.92], [-0.04, 1.11, 34.92], [-12.05, 1.03, 34.92], [-1.23, 0.02, 33.2], [-13.28, 4.2, 33.19], [-0.04, 4.22, 33.18], [-12.05, 4.17, 33.18], [-1.22, 3.15, 31.32], [-13.28, 1.06, 31.48], [-0.04, 1.15, 31.49], [-12.06, 0.98, 31.48], [-10.86, 2.11, 29.84], [-13.27, 4.19, 29.78], [-0.02, 4.45, 29.77], [-12.08, 3.94, 29.8], [-6.03, 4.2, 46.95], [-3.61, 2.11, 47.17], [-4.81, 2.38, 47.15], [-2.41, 1.84, 47.17], [-6.03, 1.07, 45.56], [-3.62, 5.24, 45.37], [-4.84, 5.36, 45.34], [-2.41, 5.12, 45.36], [-6.04, 4.2, 43.63], [-3.63, 2.11, 43.69], [-4.86, 2.15, 43.68], [-2.4, 2.07, 43.7], [-6.05, 1.07, 41.93], [-3.64, 5.24, 41.93], [-4.86, 5.28, 41.93], [-2.41, 5.2, 41.94], [-6.05, 4.2, 40.18], [-3.64, 2.11, 40.18], [-4.86, 2.15, 40.18], [-2.41, 2.07, 40.18], [-6.05, 1.07, 38.43], [-3.64, 5.24, 38.43], [-4.86, 5.28, 38.42], [-2.41, 5.2, 38.43], [-6.05, 4.2, 36.67], [-3.64, 2.11, 36.67], [-4.86, 2.15, 36.67], [-2.41, 2.07, 36.68], [-6.05, 1.07, 34.92], [-3.64, 5.24, 34.92], [-4.86, 5.28, 34.92], [-2.41, 5.2, 34.92], [-6.05, 4.2, 33.2], [-3.64, 2.11, 33.19], [-4.87, 2.14, 33.19], [-2.41, 2.08, 33.18], [-6.04, 1.08, 31.32], [-3.63, 5.25, 31.48], [-4.85, 5.34, 31.49], [-2.41, 5.15, 31.48], [-1.23, 0.02, 29.82], [-3.62, 2.12, 29.78], [-4.82, 2.38, 29.79], [-2.43, 1.86, 29.78]], "relaxed_positions_A": [[-9.04, 1.04, 6.59], [-10.85, 6.26, 7.97], [-10.85, 2.08, 9.33], [-9.04, 1.04, 12.43], [-10.84, 0.0, 13.79], [-10.84, 2.09, 15.16], [-9.04, 1.04, 18.27], [-10.84, 0.0, 19.64], [-10.84, 2.09, 21.0], [-9.04, 1.04, 24.1], [-10.84, 6.24, 25.45], [-10.84, 2.09, 26.84], [-10.85, 4.17, 6.59], [-12.66, 3.13, 7.97], [-12.66, 5.21, 9.33], [-10.84, 4.17, 12.43], [-12.65, 3.13, 13.79], [-12.65, 5.22, 15.16], [-10.84, 4.17, 18.27], [-12.65, 3.13, 19.64], [-12.65, 5.22, 21.0], [-10.85, 4.16, 24.09], [-12.67, 3.15, 25.48], [-12.66, 5.25, 26.81], [-5.43, 1.04, 6.59], [-7.24, 6.26, 7.97], [-7.23, 2.08, 9.33], [-5.42, 1.04, 12.43], [-7.23, 6.26, 13.79], [-7.23, 2.09, 15.16], [-5.42, 1.04, 18.27], [-7.23, 6.26, 19.64], [-7.23, 2.09, 21.0], [-5.46, 1.02, 24.07], [-7.24, 6.26, 25.5], [-7.23, 2.1, 26.85], [-7.23, 4.17, 6.59], [-9.04, 3.13, 7.97], [-9.04, 5.21, 9.33], [-7.23, 4.17, 12.43], [-9.04, 3.13, 13.79], [-9.04, 5.22, 15.16], [-7.23, 4.17, 18.27], [-9.04, 3.13, 19.64], [-9.04, 5.22, 21.0], [-7.22, 4.18, 24.08], [-9.02, 3.13, 25.44], [-9.04, 5.18, 26.81], [-1.81, 1.04, 6.59], [-3.62, 6.26, 7.97], [-3.62, 2.08, 9.33], [-1.81, 1.04, 12.43], [-3.61, 6.26, 13.79], [-3.61, 2.09, 15.16], [-1.81, 1.04, 18.27], [-3.61, 6.26, 19.64], [-3.61, 2.09, 21.0], [-1.78, 1.04, 24.06], [-3.61, 0.01, 25.4], [-3.62, 2.08, 26.73], [-3.62, 4.17, 6.59], [-5.43, 3.13, 7.97], [-5.43, 5.21, 9.33], [-3.61, 4.17, 12.43], [-5.42, 3.13, 13.79], [-5.42, 5.22, 15.16], [-3.61, 4.17, 18.27], [-5.42, 3.13, 19.64], [-5.42, 5.22, 21.0], [-3.6, 4.18, 24.06], [-5.42, 3.12, 25.42], [-5.4, 5.2, 26.84], [-12.66, 1.04, 6.59], [-0.01, 6.26, 7.97], [-0.0, 2.08, 9.33], [-12.65, 1.04, 12.43], [0.0, 0.0, 13.79], [0.0, 2.09, 15.16], [-12.65, 1.04, 18.27], [0.0, 0.0, 19.64], [0.0, 2.09, 21.0], [-12.64, 1.07, 24.09], [-14.45, 0.02, 25.45], [-0.0, 2.09, 26.86], [-0.0, 4.17, 6.59], [-1.81, 3.13, 7.97], [-1.81, 5.21, 9.33], [0.0, 4.17, 12.43], [-1.81, 3.13, 13.79], [-1.81, 5.22, 15.16], [0.0, 4.17, 18.27], [-1.81, 3.13, 19.64], [-1.81, 5.22, 21.0], [-0.01, 4.18, 24.1], [-1.8, 3.12, 25.46], [-1.83, 5.24, 26.83], [-10.84, 2.12, 46.96], [-8.43, 0.03, 47.18], [-9.63, 0.3, 47.16], [-7.23, 6.02, 47.18], [-10.85, 5.24, 45.57], [-8.44, 3.16, 45.38], [-9.65, 3.28, 45.35], [-7.22, 3.03, 45.38], [-10.86, 2.11, 43.64], [-8.45, 0.03, 43.7], [-9.68, 0.06, 43.7], [-7.22, 6.25, 43.71], [-10.86, 5.24, 41.94], [-8.45, 3.16, 41.95], [-9.68, 3.2, 41.94], [-7.23, 3.12, 41.95], [-10.86, 2.11, 40.19], [-8.45, 0.03, 40.19], [-9.68, 0.07, 40.19], [-7.23, 6.25, 40.2], [-10.86, 5.24, 38.44], [-8.45, 3.16, 38.44], [-9.68, 3.2, 38.44], [-7.23, 3.12, 38.44], [-10.86, 2.11, 36.68], [-8.45, 0.03, 36.68], [-9.68, 0.07, 36.68], [-7.23, 6.25, 36.69], [-10.86, 5.24, 34.93], [-8.45, 3.16, 34.93], [-9.68, 3.2, 34.93], [-7.23, 3.12, 34.93], [-10.86, 2.11, 33.22], [-8.45, 0.03, 33.19], [-9.68, 0.05, 33.19], [-7.22, 0.01, 33.18], [-10.86, 5.24, 31.36], [-8.45, 3.16, 31.48], [-9.67, 3.23, 31.49], [-7.23, 3.1, 31.48], [-6.04, 4.21, 29.84], [-8.44, 0.03, 29.75], [-9.65, 0.29, 29.79], [-7.24, 6.04, 29.74], [-1.2, 0.03, 46.96], [-13.25, 4.2, 47.18], [-14.45, 4.47, 47.16], [-12.05, 3.93, 47.18], [-1.21, 3.16, 45.57], [-13.26, 1.07, 45.38], [-0.02, 1.19, 45.35], [-12.04, 0.95, 45.38], [-1.22, 0.03, 43.64], [-13.27, 4.2, 43.7], [-0.04, 4.24, 43.7], [-12.04, 4.16, 43.71], [-1.22, 3.16, 41.94], [-13.27, 1.07, 41.95], [-0.04, 1.11, 41.94], [-12.05, 1.03, 41.95], [-1.22, 0.03, 40.19], [-13.27, 4.2, 40.19], [-0.04, 4.24, 40.19], [-12.05, 4.16, 40.2], [-1.22, 3.16, 38.44], [-13.27, 1.07, 38.44], [-0.04, 1.11, 38.44], [-12.05, 1.03, 38.44], [-1.22, 0.03, 36.68], [-13.27, 4.2, 36.68], [-0.04, 4.24, 36.68], [-12.05, 4.16, 36.69], [-1.22, 3.16, 34.93], [-13.27, 1.07, 34.93], [-0.04, 1.11, 34.93], [-12.05, 1.03, 34.93], [-1.22, 0.03, 33.22], [-13.27, 4.2, 33.19], [-0.04, 4.22, 33.18], [-12.04, 4.18, 33.19], [-1.22, 3.16, 31.35], [-13.27, 1.06, 31.48], [-0.04, 1.13, 31.48], [-12.05, 1.0, 31.49], [-10.86, 2.11, 29.86], [-13.28, 4.19, 29.76], [-0.02, 4.46, 29.75], [-12.08, 3.93, 29.79], [-6.02, 4.2, 46.96], [-3.61, 2.12, 47.18], [-4.81, 2.39, 47.16], [-2.41, 1.85, 47.18], [-6.03, 1.07, 45.57], [-3.62, 5.24, 45.38], [-4.84, 5.37, 45.35], [-2.4, 5.12, 45.38], [-6.04, 4.2, 43.64], [-3.63, 2.11, 43.7], [-4.86, 2.15, 43.7], [-2.4, 2.08, 43.71], [-6.04, 1.07, 41.94], [-3.63, 5.24, 41.95], [-4.86, 5.28, 41.94], [-2.41, 5.2, 41.95], [-6.04, 4.2, 40.19], [-3.63, 2.11, 40.19], [-4.86, 2.15, 40.19], [-2.41, 2.07, 40.2], [-6.04, 1.07, 38.44], [-3.63, 5.24, 38.44], [-4.86, 5.28, 38.44], [-2.41, 5.2, 38.44], [-6.04, 4.2, 36.68], [-3.63, 2.11, 36.68], [-4.86, 2.15, 36.68], [-2.41, 2.07, 36.69], [-6.04, 1.07, 34.93], [-3.63, 5.24, 34.93], [-4.86, 5.28, 34.93], [-2.41, 5.2, 34.93], [-6.04, 4.2, 33.22], [-3.63, 2.11, 33.19], [-4.86, 2.14, 33.18], [-2.4, 2.09, 33.19], [-6.04, 1.07, 31.35], [-3.63, 5.25, 31.48], [-4.86, 5.32, 31.48], [-2.41, 5.17, 31.48], [-1.23, 0.02, 29.84], [-3.63, 2.12, 29.77], [-4.83, 2.38, 29.78], [-2.43, 1.85, 29.78]], "largest_force_eV_per_A": 0.075}, "run_times": ["structure search with the learned potential PET-MAD and D3 (228 atoms): 669 s on 16 vCPUs (AMD EPYC).", "r²SCAN+rVV10 potentials and edges of a bulk crystal in our DFT code, 2 runs (3 to 4 atoms): 4 s each on 16 vCPUs (AMD EPYC).", "HSE06 band edges of a bulk crystal in our DFT code, 2 runs (3 to 4 atoms): 5 to 6 s each on 16 vCPUs (AMD EPYC).", "r²SCAN+rVV10 relaxation of a slab in our DFT code, 3 runs (96 to 228 atoms): 67 to 732 s each on 16 vCPUs (AMD EPYC, Intel Xeon).", "r²SCAN+rVV10 single point of a slab in our DFT code, 3 runs (96 to 228 atoms): 57 to 280 s each on 16 vCPUs (Intel Xeon)."]}